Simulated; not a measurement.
{"series": "Thermal ALD from Rh(C2H4)2(acac) and SiH4", "what_changes": "the film or its face", "about": "These values are gathered from the members' own records, and the series may have further members that aren't given here. A pair of members is compared in the methods that have both. The methods disagree on it if two put it in opposite orders, each by more than any stated margin, and it's otherwise too close to tell if one is within that margin. Signs are counted likewise. A percentage is null where the mean size is within the margin. Agreement between methods doesn't show that they're right.", "quantities": [{"quantity": "the lowest temperature at which one dose of the precursor by itself leaves a C atom a nm² in broken ligands, in K", "methods_and_checks": ["Our own mean-field simulations of thermal ALD on one face of the film, every 25 °C from 50 to 650 °C, with rate constants from plane-wave DFT: rev-vdW-DF2's structures and vibrations, and each functional's single points. Doses are 10 Pa of the precursor for 2 s and 100 Pa of each co-reactant for 10 s. optB88-vdW is close kin to rev-vdW-DF2, and RPBE has no dispersion, which can give a molecule a false barrier to landing. The model has only the film's own surface and buries free carbon only where a quantity says so, so it can miss the decomposition that ends a real window. It assumes that by-products never return, so that an uphill cycle can run, that a dose of Si or B limits itself, and that just one layer of a compound film can react in a cycle, and mixes freely. It also assumes that H and a co-reactant's own species don't crowd the precursor's, though in DFT's layers they do. Many windows rest on that, so a note gives rev-vdW-DF2's value with shared crowding where it differs. Each cycle has its own list of steps, whose choice can change a carbon-bearing precursor's growth hundreds of times, and decide whether there is any. A full layer can jam, since a step's products need their whole size in it, which can give a false lack of growth. Growth can be very sensitive to those sizes: making one residue 7% smaller cut one cycle's a hundredfold, and giving fragments that differ only in H their own sizes, in place of one, moved some onsets by over 200 K, in several functionals alike. Growth counts as the film's where it's near its composition, the precursor doesn't go on depositing with its residues, and no one foreign solid stays favoured, with over one atom a nm² of its foreign elements on the face, through all the doses (in unlimited growth, the precursor's) of the last cycle, or of most of the last ones where they swing. One usually is after some dose, so a real film may be impure. Growth doesn't count as self-limited where a longer dose of the precursor, or of a co-reactant with Al or Zn, was found to raise the deposit steeply, to several layers. All four functionals put every checked deposition from a halide, a carbonyl or RuO4 too far uphill, by about half of its enthalpy's mean size, so a lack of growth, or etching, may be false even where they agree. This model missed our pass mark against published processes (70% of each outcome right, and temperatures within 50 K, better than guessing their median and 75% in order). So did an earlier version, whose cases guided its changes. It ran at its own doses, on flat faces, and is fitted to no case, but wasn't built blind to any. Growth counted, self-limited or not, at any temperature that the paper tried, unless one foreign solid stayed favoured. The figures are rev-vdW-DF2's. Its new cases are too few for a pass. Of 6 processes that grew the metal, it grew it in 3, but all of those are just old cases with one more dose. In 6 that grew an oxide or a nitride, it grew no metal, but nothing else either. For 7 precursors, its temperatures of decomposition were a mean 219 K from the published ones (42% of the absolute temperature; +162 K with its sign), or 120 K (23%; +40 K) if their carbon can become graphite, against 85 K for guessing their median. Many of the published ones are only upper bounds, and one is disputed. On the old cases, which are no test of the changes, it grew the metal in 19 of the 24 that did (RPBE in 4, and rev-vdW-DF2 in 2 if every adsorbate crowds every other), and wrongly in 3 of the 11 that didn't. It was off by 78 K (16%; +58 K) in 18 lowest reported temperatures of growth, against 47 K for guessing, and by 267 K (50%; +255 K) in 8 of decomposition, or 126 K (24%; +37 K) with graphite, against 86 K. Temperatures outside 50 to 650 °C count as those ends, and without graphite 9 of the 15 precursors didn't decompose below 650 °C. Most of the processes that grew the metal burn the ligands of Ru, Rh or Ir, and none confirms the model's growth from a chloride, or of a silicide or an aluminide. The model also missed our pass mark on published processes for Co, Cu, Ni, Pt, W and four nitrides, with no silicide or aluminide among them. They were listed beforehand, but the model was then changed after runs on closely related cycles, and a few weren't calculated. In rev-vdW-DF2 it grew the metal in 13 of 15 that did (7 if every adsorbate crowds every other, and 4 in RPBE), though two of those were only a Cu precursor's own decomposition. The count stayed at 13 until more of nitrogen's steps were added, which made it 14, but that came after these results had been seen, so the gain is no test. It grew the metal in just 2 of 12 more that had been set aside as poorer tests. It grew a conducting nitride in 2 of 10 that did, and only from 450 °C. Of 28 that gave an oxide, another nitride or nothing, it wrongly grew the conductor in 11 (4 with that crowding), and nothing in 14. With O₂ or O₃ as the only co-reactant, all 12 processes of Co, Cu, Ni and W really gave oxides, but it gave the metal in 7. It was off by a mean 122 K (23% of the absolute temperature; +89 K with its sign) in 11 lowest reported temperatures of growth, most of all on the nitrides, against 79 K for guessing their median. In 11 temperatures of decomposition, many only bounds and none on Cu or Ni, it was off by 264 K (51%; +264 K), or 135 K (26%; +84 K) with graphite, against 66 K. Those figures count as 650 °C the 2 that didn't grow below that, and the 7 that didn't decompose (1 with graphite)."], "members": [{"member": "Rh(100)", "note": "None up to 923 K in RPBE. Perhaps lower in rev-vdW-DF2, r²SCAN+rVV10 and optB88-vdW. The precursor's carbon has no sink in the model's main runs, so any that stays shuts the face, and limits the growth by assumption. A lack of deposition by the precursor alone, or a window's upper end, is therefore no sign that it's stable. In the other limit, if its carbon can also become graphite with no barrier, which may be too easy, the precursor alone first goes on depositing at 175 °C in rev-vdW-DF2. Only bare C atoms and chains become graphite, so any other fragments can jam the face, and delay that by over 100 K.", "rev-vdW-DF2": 323.0, "r²SCAN+rVV10": 323.0, "optB88-vdW": 323.0}, {"member": "Rh(111)", "note": "None up to 923 K in RPBE. Perhaps lower in rev-vdW-DF2, r²SCAN+rVV10 and optB88-vdW. The precursor's carbon has no sink in the model's main runs, so any that stays shuts the face, and limits the growth by assumption. A lack of deposition by the precursor alone, or a window's upper end, is therefore no sign that it's stable. In the other limit, if its carbon can also become graphite with no barrier, which may be too easy, the precursor alone first goes on depositing at 150 °C in rev-vdW-DF2. Only bare C atoms and chains become graphite, so any other fragments can jam the face, and delay that by over 100 K. Near or below the simulated amounts of CHC*, DFT's layers rebuild the face or react, so their saturation is unsure, and a real face may go on reacting.", "rev-vdW-DF2": 323.0, "r²SCAN+rVV10": 323.0, "optB88-vdW": 323.0}, {"member": "Rh(211)", "note": "None up to 923 K in RPBE. Perhaps lower in rev-vdW-DF2, r²SCAN+rVV10 and optB88-vdW. In the model all sites are alike, and each fragment and top has the best place that was found, so on this face every site can act as the step's edge, and the terraces have no paths of their own. The precursor's carbon has no sink in the model's main runs, so any that stays shuts the face, and limits the growth by assumption. A lack of deposition by the precursor alone, or a window's upper end, is therefore no sign that it's stable. In the other limit, if its carbon can also become graphite with no barrier, which may be too easy, the precursor alone first goes on depositing at 150 °C in rev-vdW-DF2. Only bare C atoms and chains become graphite, so any other fragments can jam the face, and delay that by over 100 K. Near or below the simulated amounts of C*, DFT's layers rebuild the face or react, so their saturation is unsure, and a real face may go on reacting.", "rev-vdW-DF2": 323.0, "r²SCAN+rVV10": 323.0, "optB88-vdW": 323.0}], "agreement": {"margin": 25.0, "all methods": {"on_each_member's_sign": {"agree": 3, "disagree": 0}, "on_each_pair's_order": {"agree": 0, "disagree": 0, "too_close_to_tell": 3}}, "r²SCAN+rVV10 against rev-vdW-DF2": {"on_each_member's_sign": {"agree": 3, "disagree": 0}, "on_each_pair's_order": {"agree": 0, "disagree": 0, "too_close_to_tell": 3}, "mean_difference": 0.0, "mean_absolute_difference_as_percent_of_the_mean_size": 0.0, "mean_absolute_difference_in_changes_between_members_as_percent_of_their_mean_size": null}, "optB88-vdW against rev-vdW-DF2": {"on_each_member's_sign": {"agree": 3, "disagree": 0}, "on_each_pair's_order": {"agree": 0, "disagree": 0, "too_close_to_tell": 3}, "mean_difference": 0.0, "mean_absolute_difference_as_percent_of_the_mean_size": 0.0, "mean_absolute_difference_in_changes_between_members_as_percent_of_their_mean_size": null}}}, {"quantity": "the lowest temperature at which the precursor by itself goes on depositing if its carbon can also become graphite with no barrier, in K", "methods_and_checks": ["Our own mean-field simulations of thermal ALD on one face of the film, every 25 °C from 50 to 650 °C, with rate constants from plane-wave DFT: rev-vdW-DF2's structures and vibrations, and each functional's single points. Doses are 10 Pa of the precursor for 2 s and 100 Pa of each co-reactant for 10 s. optB88-vdW is close kin to rev-vdW-DF2, and RPBE has no dispersion, which can give a molecule a false barrier to landing. The model has only the film's own surface and buries free carbon only where a quantity says so, so it can miss the decomposition that ends a real window. It assumes that by-products never return, so that an uphill cycle can run, that a dose of Si or B limits itself, and that just one layer of a compound film can react in a cycle, and mixes freely. It also assumes that H and a co-reactant's own species don't crowd the precursor's, though in DFT's layers they do. Many windows rest on that, so a note gives rev-vdW-DF2's value with shared crowding where it differs. Each cycle has its own list of steps, whose choice can change a carbon-bearing precursor's growth hundreds of times, and decide whether there is any. A full layer can jam, since a step's products need their whole size in it, which can give a false lack of growth. Growth can be very sensitive to those sizes: making one residue 7% smaller cut one cycle's a hundredfold, and giving fragments that differ only in H their own sizes, in place of one, moved some onsets by over 200 K, in several functionals alike. Growth counts as the film's where it's near its composition, the precursor doesn't go on depositing with its residues, and no one foreign solid stays favoured, with over one atom a nm² of its foreign elements on the face, through all the doses (in unlimited growth, the precursor's) of the last cycle, or of most of the last ones where they swing. One usually is after some dose, so a real film may be impure. Growth doesn't count as self-limited where a longer dose of the precursor, or of a co-reactant with Al or Zn, was found to raise the deposit steeply, to several layers. All four functionals put every checked deposition from a halide, a carbonyl or RuO4 too far uphill, by about half of its enthalpy's mean size, so a lack of growth, or etching, may be false even where they agree. This model missed our pass mark against published processes (70% of each outcome right, and temperatures within 50 K, better than guessing their median and 75% in order). So did an earlier version, whose cases guided its changes. It ran at its own doses, on flat faces, and is fitted to no case, but wasn't built blind to any. Growth counted, self-limited or not, at any temperature that the paper tried, unless one foreign solid stayed favoured. The figures are rev-vdW-DF2's. Its new cases are too few for a pass. Of 6 processes that grew the metal, it grew it in 3, but all of those are just old cases with one more dose. In 6 that grew an oxide or a nitride, it grew no metal, but nothing else either. For 7 precursors, its temperatures of decomposition were a mean 219 K from the published ones (42% of the absolute temperature; +162 K with its sign), or 120 K (23%; +40 K) if their carbon can become graphite, against 85 K for guessing their median. Many of the published ones are only upper bounds, and one is disputed. On the old cases, which are no test of the changes, it grew the metal in 19 of the 24 that did (RPBE in 4, and rev-vdW-DF2 in 2 if every adsorbate crowds every other), and wrongly in 3 of the 11 that didn't. It was off by 78 K (16%; +58 K) in 18 lowest reported temperatures of growth, against 47 K for guessing, and by 267 K (50%; +255 K) in 8 of decomposition, or 126 K (24%; +37 K) with graphite, against 86 K. Temperatures outside 50 to 650 °C count as those ends, and without graphite 9 of the 15 precursors didn't decompose below 650 °C. Most of the processes that grew the metal burn the ligands of Ru, Rh or Ir, and none confirms the model's growth from a chloride, or of a silicide or an aluminide. The model also missed our pass mark on published processes for Co, Cu, Ni, Pt, W and four nitrides, with no silicide or aluminide among them. They were listed beforehand, but the model was then changed after runs on closely related cycles, and a few weren't calculated. In rev-vdW-DF2 it grew the metal in 13 of 15 that did (7 if every adsorbate crowds every other, and 4 in RPBE), though two of those were only a Cu precursor's own decomposition. The count stayed at 13 until more of nitrogen's steps were added, which made it 14, but that came after these results had been seen, so the gain is no test. It grew the metal in just 2 of 12 more that had been set aside as poorer tests. It grew a conducting nitride in 2 of 10 that did, and only from 450 °C. Of 28 that gave an oxide, another nitride or nothing, it wrongly grew the conductor in 11 (4 with that crowding), and nothing in 14. With O₂ or O₃ as the only co-reactant, all 12 processes of Co, Cu, Ni and W really gave oxides, but it gave the metal in 7. It was off by a mean 122 K (23% of the absolute temperature; +89 K with its sign) in 11 lowest reported temperatures of growth, most of all on the nitrides, against 79 K for guessing their median. In 11 temperatures of decomposition, many only bounds and none on Cu or Ni, it was off by 264 K (51%; +264 K), or 135 K (26%; +84 K) with graphite, against 66 K. Those figures count as 650 °C the 2 that didn't grow below that, and the 7 that didn't decompose (1 with graphite)."], "members": [{"member": "Rh(100)", "note": "No temperature can be given in RPBE. The precursor's carbon has no sink in the model's main runs, so any that stays shuts the face, and limits the growth by assumption. A lack of deposition by the precursor alone, or a window's upper end, is therefore no sign that it's stable. In the other limit, if its carbon can also become graphite with no barrier, which may be too easy, the precursor alone first goes on depositing at 175 °C in rev-vdW-DF2. Only bare C atoms and chains become graphite, so any other fragments can jam the face, and delay that by over 100 K.", "rev-vdW-DF2": 448.0, "r²SCAN+rVV10": 473.0, "optB88-vdW": 423.0}, {"member": "Rh(111)", "note": "No temperature can be given in RPBE. The precursor's carbon has no sink in the model's main runs, so any that stays shuts the face, and limits the growth by assumption. A lack of deposition by the precursor alone, or a window's upper end, is therefore no sign that it's stable. In the other limit, if its carbon can also become graphite with no barrier, which may be too easy, the precursor alone first goes on depositing at 150 °C in rev-vdW-DF2. Only bare C atoms and chains become graphite, so any other fragments can jam the face, and delay that by over 100 K. Near or below the simulated amounts of CHC*, DFT's layers rebuild the face or react, so their saturation is unsure, and a real face may go on reacting.", "rev-vdW-DF2": 423.0, "r²SCAN+rVV10": 448.0, "optB88-vdW": 423.0}, {"member": "Rh(211)", "note": "No temperature can be given in RPBE. In the model all sites are alike, and each fragment and top has the best place that was found, so on this face every site can act as the step's edge, and the terraces have no paths of their own. The precursor's carbon has no sink in the model's main runs, so any that stays shuts the face, and limits the growth by assumption. A lack of deposition by the precursor alone, or a window's upper end, is therefore no sign that it's stable. In the other limit, if its carbon can also become graphite with no barrier, which may be too easy, the precursor alone first goes on depositing at 150 °C in rev-vdW-DF2. Only bare C atoms and chains become graphite, so any other fragments can jam the face, and delay that by over 100 K. Near or below the simulated amounts of C*, DFT's layers rebuild the face or react, so their saturation is unsure, and a real face may go on reacting.", "rev-vdW-DF2": 423.0, "r²SCAN+rVV10": 448.0, "optB88-vdW": 423.0}], "agreement": {"margin": 25.0, "all methods": {"on_each_member's_sign": {"agree": 3, "disagree": 0}, "on_each_pair's_order": {"agree": 0, "disagree": 0, "too_close_to_tell": 3}}, "r²SCAN+rVV10 against rev-vdW-DF2": {"on_each_member's_sign": {"agree": 3, "disagree": 0}, "on_each_pair's_order": {"agree": 0, "disagree": 0, "too_close_to_tell": 3}, "mean_difference": 25.0, "mean_absolute_difference_as_percent_of_the_mean_size": 5.8, "mean_absolute_difference_in_changes_between_members_as_percent_of_their_mean_size": null}, "optB88-vdW against rev-vdW-DF2": {"on_each_member's_sign": {"agree": 3, "disagree": 0}, "on_each_pair's_order": {"agree": 0, "disagree": 0, "too_close_to_tell": 3}, "mean_difference": -8.33, "mean_absolute_difference_as_percent_of_the_mean_size": 1.9, "mean_absolute_difference_in_changes_between_members_as_percent_of_their_mean_size": null}}}, {"quantity": "the width of the film's window of self-limited growth up to 400 °C, in K (25 for each temperature in it)", "methods_and_checks": ["Our own mean-field simulations of thermal ALD on one face of the film, every 25 °C from 50 to 650 °C, with rate constants from plane-wave DFT: rev-vdW-DF2's structures and vibrations, and each functional's single points. Doses are 10 Pa of the precursor for 2 s and 100 Pa of each co-reactant for 10 s. optB88-vdW is close kin to rev-vdW-DF2, and RPBE has no dispersion, which can give a molecule a false barrier to landing. The model has only the film's own surface and buries free carbon only where a quantity says so, so it can miss the decomposition that ends a real window. It assumes that by-products never return, so that an uphill cycle can run, that a dose of Si or B limits itself, and that just one layer of a compound film can react in a cycle, and mixes freely. It also assumes that H and a co-reactant's own species don't crowd the precursor's, though in DFT's layers they do. Many windows rest on that, so a note gives rev-vdW-DF2's value with shared crowding where it differs. Each cycle has its own list of steps, whose choice can change a carbon-bearing precursor's growth hundreds of times, and decide whether there is any. A full layer can jam, since a step's products need their whole size in it, which can give a false lack of growth. Growth can be very sensitive to those sizes: making one residue 7% smaller cut one cycle's a hundredfold, and giving fragments that differ only in H their own sizes, in place of one, moved some onsets by over 200 K, in several functionals alike. Growth counts as the film's where it's near its composition, the precursor doesn't go on depositing with its residues, and no one foreign solid stays favoured, with over one atom a nm² of its foreign elements on the face, through all the doses (in unlimited growth, the precursor's) of the last cycle, or of most of the last ones where they swing. One usually is after some dose, so a real film may be impure. Growth doesn't count as self-limited where a longer dose of the precursor, or of a co-reactant with Al or Zn, was found to raise the deposit steeply, to several layers. All four functionals put every checked deposition from a halide, a carbonyl or RuO4 too far uphill, by about half of its enthalpy's mean size, so a lack of growth, or etching, may be false even where they agree. This model missed our pass mark against published processes (70% of each outcome right, and temperatures within 50 K, better than guessing their median and 75% in order). So did an earlier version, whose cases guided its changes. It ran at its own doses, on flat faces, and is fitted to no case, but wasn't built blind to any. Growth counted, self-limited or not, at any temperature that the paper tried, unless one foreign solid stayed favoured. The figures are rev-vdW-DF2's. Its new cases are too few for a pass. Of 6 processes that grew the metal, it grew it in 3, but all of those are just old cases with one more dose. In 6 that grew an oxide or a nitride, it grew no metal, but nothing else either. For 7 precursors, its temperatures of decomposition were a mean 219 K from the published ones (42% of the absolute temperature; +162 K with its sign), or 120 K (23%; +40 K) if their carbon can become graphite, against 85 K for guessing their median. Many of the published ones are only upper bounds, and one is disputed. On the old cases, which are no test of the changes, it grew the metal in 19 of the 24 that did (RPBE in 4, and rev-vdW-DF2 in 2 if every adsorbate crowds every other), and wrongly in 3 of the 11 that didn't. It was off by 78 K (16%; +58 K) in 18 lowest reported temperatures of growth, against 47 K for guessing, and by 267 K (50%; +255 K) in 8 of decomposition, or 126 K (24%; +37 K) with graphite, against 86 K. Temperatures outside 50 to 650 °C count as those ends, and without graphite 9 of the 15 precursors didn't decompose below 650 °C. Most of the processes that grew the metal burn the ligands of Ru, Rh or Ir, and none confirms the model's growth from a chloride, or of a silicide or an aluminide. The model also missed our pass mark on published processes for Co, Cu, Ni, Pt, W and four nitrides, with no silicide or aluminide among them. They were listed beforehand, but the model was then changed after runs on closely related cycles, and a few weren't calculated. In rev-vdW-DF2 it grew the metal in 13 of 15 that did (7 if every adsorbate crowds every other, and 4 in RPBE), though two of those were only a Cu precursor's own decomposition. The count stayed at 13 until more of nitrogen's steps were added, which made it 14, but that came after these results had been seen, so the gain is no test. It grew the metal in just 2 of 12 more that had been set aside as poorer tests. It grew a conducting nitride in 2 of 10 that did, and only from 450 °C. Of 28 that gave an oxide, another nitride or nothing, it wrongly grew the conductor in 11 (4 with that crowding), and nothing in 14. With O₂ or O₃ as the only co-reactant, all 12 processes of Co, Cu, Ni and W really gave oxides, but it gave the metal in 7. It was off by a mean 122 K (23% of the absolute temperature; +89 K with its sign) in 11 lowest reported temperatures of growth, most of all on the nitrides, against 79 K for guessing their median. In 11 temperatures of decomposition, many only bounds and none on Cu or Ni, it was off by 264 K (51%; +264 K), or 135 K (26%; +84 K) with graphite, against 66 K. Those figures count as 650 °C the 2 that didn't grow below that, and the 7 that didn't decompose (1 with graphite)."], "members": [{"member": "Rh(100)", "note": "The precursor's carbon has no sink in the model's main runs, so any that stays shuts the face, and limits the growth by assumption. A lack of deposition by the precursor alone, or a window's upper end, is therefore no sign that it's stable. In the other limit, if its carbon can also become graphite with no barrier, which may be too easy, the precursor alone first goes on depositing at 175 °C in rev-vdW-DF2. Only bare C atoms and chains become graphite, so any other fragments can jam the face, and delay that by over 100 K.", "rev-vdW-DF2": 0.0, "r²SCAN+rVV10": 0.0, "optB88-vdW": 0.0, "RPBE": 0.0}, {"member": "Rh(111)", "note": "The precursor's carbon has no sink in the model's main runs, so any that stays shuts the face, and limits the growth by assumption. A lack of deposition by the precursor alone, or a window's upper end, is therefore no sign that it's stable. In the other limit, if its carbon can also become graphite with no barrier, which may be too easy, the precursor alone first goes on depositing at 150 °C in rev-vdW-DF2. Only bare C atoms and chains become graphite, so any other fragments can jam the face, and delay that by over 100 K. Near or below the simulated amounts of CHC*, DFT's layers rebuild the face or react, so their saturation is unsure, and a real face may go on reacting.", "rev-vdW-DF2": 0.0, "r²SCAN+rVV10": 0.0, "optB88-vdW": 0.0, "RPBE": 0.0}, {"member": "Rh(211)", "note": "In the model all sites are alike, and each fragment and top has the best place that was found, so on this face every site can act as the step's edge, and the terraces have no paths of their own. The precursor's carbon has no sink in the model's main runs, so any that stays shuts the face, and limits the growth by assumption. A lack of deposition by the precursor alone, or a window's upper end, is therefore no sign that it's stable. In the other limit, if its carbon can also become graphite with no barrier, which may be too easy, the precursor alone first goes on depositing at 150 °C in rev-vdW-DF2. Only bare C atoms and chains become graphite, so any other fragments can jam the face, and delay that by over 100 K. Near or below the simulated amounts of C* and Si*, DFT's layers rebuild the face or react, so their saturation is unsure, and a real face may go on reacting.", "rev-vdW-DF2": 0.0, "r²SCAN+rVV10": 0.0, "optB88-vdW": 0.0, "RPBE": 0.0}], "agreement": {"margin": 25.0, "all methods but RPBE": {"on_each_member's_sign": {"agree": 0, "disagree": 0, "too_close_to_tell": 3}, "on_each_pair's_order": {"agree": 0, "disagree": 0, "too_close_to_tell": 3}}, "all methods": {"on_each_member's_sign": {"agree": 0, "disagree": 0, "too_close_to_tell": 3}, "on_each_pair's_order": {"agree": 0, "disagree": 0, "too_close_to_tell": 3}}, "r²SCAN+rVV10 against rev-vdW-DF2": {"on_each_member's_sign": {"agree": 0, "disagree": 0, "too_close_to_tell": 3}, "on_each_pair's_order": {"agree": 0, "disagree": 0, "too_close_to_tell": 3}, "mean_difference": 0.0, "mean_absolute_difference_as_percent_of_the_mean_size": null, "mean_absolute_difference_in_changes_between_members_as_percent_of_their_mean_size": null}, "optB88-vdW against rev-vdW-DF2": {"on_each_member's_sign": {"agree": 0, "disagree": 0, "too_close_to_tell": 3}, "on_each_pair's_order": {"agree": 0, "disagree": 0, "too_close_to_tell": 3}, "mean_difference": 0.0, "mean_absolute_difference_as_percent_of_the_mean_size": null, "mean_absolute_difference_in_changes_between_members_as_percent_of_their_mean_size": null}, "RPBE against rev-vdW-DF2": {"on_each_member's_sign": {"agree": 0, "disagree": 0, "too_close_to_tell": 3}, "on_each_pair's_order": {"agree": 0, "disagree": 0, "too_close_to_tell": 3}, "mean_difference": 0.0, "mean_absolute_difference_as_percent_of_the_mean_size": null, "mean_absolute_difference_in_changes_between_members_as_percent_of_their_mean_size": null}}}]}